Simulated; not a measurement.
{"series": "Adsorption of SiF4 on monoclinic ZrO₂(-111)", "what_changes": "how the surface is ended", "about": "These values are gathered from the members' own records, and the series may have further members that aren't given here. A pair of members is compared in the methods that have both. The methods disagree on it if two put it in opposite orders, each by more than any stated margin, and it's otherwise too close to tell if one is within that margin. Signs are counted likewise. A percentage is null where the mean size is within the margin. Agreement between methods doesn't show that they're right.", "quantities": [{"quantity": "adsorption energy, in eV", "methods_and_checks": ["Plane-wave PAW DFT, with one adsorbate in a periodic slab's cell. A learned potential proposed the poses, r²SCAN+rVV10 relaxed the best, and the other functionals took its lowest structure, which they relaxed again on metals and left as it was elsewhere, so another form may be lower in them. Each value is for the lowest structure found in which the adsorbate stays whole, counted from the clean slab and the free adsorbate, and is negative for binding. A member that reacted in every start, or in effect in its lowest structure, is missing. Reactions weren't searched for and no barrier was calculated, so a member with no remark on a lower product may be only metastable too. Members can also differ in their cell, as each one's coverage shows, and unlike surfaces in their slab's thickness and in how fully they're ended."], "members": [{"member": "bare monoclinic ZrO₂(-111)", "note": "0.8 per nm²; Si bonded to the surface's O at 1.64 Å; the search also met a lower product of a reaction, at -2.36 eV in r²SCAN+rVV10; its class is unchecked against measurements", "r²SCAN+rVV10": -2.0, "rev-vdW-DF2": -1.58, "RPBE-D3": -1.22, "HSE06-D3": -1.97, "ωB97M-V": -2.09}, {"member": "fluorinated monoclinic ZrO₂(-111), with 18.0 F per nm²", "note": "0.8 per nm²; F bonded to the surface's Zr at 2.64 Å; counted from a metastable form of the clean slab; its class is unchecked against measurements", "r²SCAN+rVV10": -0.47, "rev-vdW-DF2": -0.27, "RPBE-D3": -0.14, "HSE06-D3": -0.42, "ωB97M-V": -0.46}, {"member": "hydroxylated monoclinic ZrO₂(-111), with 4.5 bridging OH per nm²", "note": "0.8 per nm²; F bonded to the surface's Zr at 2.20 Å, hydrogen-bonded, with 1 Zr–O bond of the slab opened; its class is unchecked against measurements", "r²SCAN+rVV10": -2.5, "rev-vdW-DF2": -2.03, "RPBE-D3": -1.61, "HSE06-D3": -2.6, "ωB97M-V": -2.54}], "agreement": {"margin": 0.05, "all methods": {"on_each_member's_sign": {"agree": 3, "disagree": 0}, "on_each_pair's_order": {"agree": 3, "disagree": 0}}, "rev-vdW-DF2 against r²SCAN+rVV10": {"on_each_member's_sign": {"agree": 3, "disagree": 0}, "on_each_pair's_order": {"agree": 3, "disagree": 0}, "mean_difference": 0.363, "mean_absolute_difference_as_percent_of_the_mean_size": 21.9, "mean_absolute_difference_in_changes_between_members_as_percent_of_their_mean_size": 13.3}, "RPBE-D3 against r²SCAN+rVV10": {"on_each_member's_sign": {"agree": 3, "disagree": 0}, "on_each_pair's_order": {"agree": 3, "disagree": 0}, "mean_difference": 0.667, "mean_absolute_difference_as_percent_of_the_mean_size": 40.2, "mean_absolute_difference_in_changes_between_members_as_percent_of_their_mean_size": 27.6}, "HSE06-D3 against r²SCAN+rVV10": {"on_each_member's_sign": {"agree": 3, "disagree": 0}, "on_each_pair's_order": {"agree": 3, "disagree": 0}, "mean_difference": -0.00667, "mean_absolute_difference_as_percent_of_the_mean_size": 3.6, "mean_absolute_difference_in_changes_between_members_as_percent_of_their_mean_size": 7.4}, "ωB97M-V against r²SCAN+rVV10": {"on_each_member's_sign": {"agree": 3, "disagree": 0}, "on_each_pair's_order": {"agree": 3, "disagree": 0}, "mean_difference": -0.04, "mean_absolute_difference_as_percent_of_the_mean_size": 2.8, "mean_absolute_difference_in_changes_between_members_as_percent_of_their_mean_size": 4.9}}}]}